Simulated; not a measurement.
{"formula": "InTa4Te6Se2", "space_group": "Imm2", "property": "orbital make-up of the electronic states", "method": {"name": "r²SCAN+rVV10, with Löwdin's projections of the states", "program": "our DFT code", "known_error": "In our tests on 61 crystals, our DFT code and VASP agreed within 0.05 eV on a centre and 1 point on a share nine times in ten, but another choice of orbitals often changes a share by 10 to 60% of itself, and typically moves a centre by 0.1 eV, or by 0.3 for an early metal's d and 0.7 for a metal's p."}, "notes": ["Our DFT code projects the states on free atoms' orbitals, made orthogonal by Löwdin's method, and our own script averages over energy, so counts and shares are approximate.", "A shell's centre is the mean energy of the middle 80% of its filled states, over all its element's atoms, and its marks are the means around their 10% and 90% points. Its count includes its share of the bonds, so a formally empty shell has one too.", "Energies are from the valence-band top, and states are counted down to −17 eV. A shell may have gaps between its marks, so its centre is a mean and needn't be a level. Weight in a distant band can pull a mark far out, and the centre too.", "The shares of the highest filled and the lowest empty state are means over any states that are degenerate with them. Those within 0.3 eV can differ, since a flatter band nearby can outweigh that state.", "The rest of the states lies in shells that aren't named, such as most elements' outer s, or in no orbital, as between the atoms. Most metals' empty p shells aren't projected on, so their neighbours' counts and shares take in part of that weight.", "These states are calculated without spin–orbit coupling, which would split In 5p, Se 4p, Ta 5d and Te 5p.", "The remaining notes are on the crystal's structure and ground state.", "r²SCAN+rVV10 can choose the wrong magnetic order, or give one to a crystal that really has none."], "caution": "The crystal's structure or ground state is in some doubt; see the notes after the results.", "structure": {"cell": {"a": 7.798, "b": 8.037, "c": 11.073}, "sites": [["In", "2a", 0, 0, 0], ["Ta", "4c", 0.1852, 0, 0.4184], ["Ta", "4d", 0, 0.2093, 0.6088], ["Te", "4c", 0.266, 0, 0.6599], ["Te", "4c", 0.2745, 0, 0.1526], ["Te", "4d", 0, 0.2884, 0.8739], ["Se", "4d", 0, 0.2589, 0.3846]], "relaxed_in": "r²SCAN+rVV10", "starting_structure": "a guess, made by putting other elements into another crystal's structure, and relaxing or resizing it with learned potentials"}, "values": {"filled_shells": {"In 5s": {"electrons_per_atom": 1.1, "centre_eV": -6.74, "lower_mark_eV": -12.0, "upper_mark_eV": -2.8}, "In 5p": {"electrons_per_atom": 1.8, "centre_eV": null, "lower_mark_eV": null, "upper_mark_eV": -1.2}, "Ta 5d": {"electrons_per_atom": 4.0, "centre_eV": -2.44, "lower_mark_eV": null, "upper_mark_eV": -0.3}, "Te 5s": {"electrons_per_atom": 1.7, "centre_eV": -11.52, "lower_mark_eV": -12.5, "upper_mark_eV": -8.0}, "Te 5p": {"electrons_per_atom": 4.3, "centre_eV": -3.11, "lower_mark_eV": -5.5, "upper_mark_eV": -1.3}, "Se 4p": {"electrons_per_atom": 4.3, "centre_eV": -3.67, "lower_mark_eV": -5.3, "upper_mark_eV": -1.8}}, "shares_within_0.3_eV_of_the_valence_band_top_percent": {"Ta 5d": 80, "Te 5p": 8, "Se 4p": 7, "In 5p": 1, "the rest": 4}, "shares_within_0.3_eV_of_the_conduction_band_bottom_percent": {"Ta 5d": 79, "Te 5p": 7, "Se 4p": 5, "In 5p": 2, "Te 5s": 1, "the rest": 5}, "shares_of_the_highest_filled_state_percent": {"Ta 5d": 83, "Te 5p": 7, "Se 4p": 5, "In 5p": 1, "the rest": 4}, "shares_of_the_lowest_empty_state_percent": {"Ta 5d": 75, "Te 5p": 8, "In 5p": 6, "Se 4p": 3, "Te 5s": 1, "the rest": 8}, "other_spins_edge_below_the_valence_band_top_eV": 0.26, "other_spins_edge_above_the_conduction_band_bottom_eV": 0.01, "top_and_bottom_have_opposite_spins": false}, "ground_state": {"method": "r²SCAN+rVV10", "program": "our DFT code", "energy_above_hull_meV_per_atom": 4, "magnetic_order": "ferromagnetic", "kind_of_order_is_decided_in_this_method": false}, "notes_on_the_results": {"notes": ["Part of In 5p lies far down, among the s bands, which pull its lower mark down to −11.7 eV, and can pull its centre too, which comes out at −5.30 eV, so neither is given as a value.", "Part of Ta 5d lies far down, among the s bands, which pull its lower mark down to −6.9 eV, so that isn't given as a value.", "The remaining notes are on the crystal's structure and ground state.", "The magnetic order is undecided, since the lowest states are too close to rank with confidence.", "The gap depends on the order: in r²SCAN+rVV10 and on the same k-points, another state, with opposed spins and no net moment, has a gap that is 0.06 eV wider.", "In r²SCAN+rVV10, a gap as narrow as this crystal's is often half the real one, or less."]}, "run_times": {"this_property": ["Our DFT code, r²SCAN+rVV10 single point with density of states (13 atoms, 5×5×5 k-mesh, 9×9×9 k-mesh for the density of states, spin-polarised): 3.4 min on 16 vCPUs (Intel Xeon)."]}}